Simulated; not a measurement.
{"formula": "LiAc4AgO8", "space_group": "Cmmm", "property": "effective masses", "method": {"name": "r²SCAN without spin–orbit coupling or phonons, as the bare bands' conductivity masses, averaged over each edge's carriers at 300 K", "program": "The DFT code and BoltzTraP2 26.3.1", "known_error": "We have no test on the edges of a gap that may lie between d levels, whose masses depend strongly on the functional."}, "notes": ["A carrier's mass is the harmonic mean over directions.", "The distance to the next band is the least at one k-point, among the states within 0.1 eV of the edge.", "Spin–orbit coupling on its heavy atoms can change the masses markedly.", "Values are capped at 50 mₑ. A heavier mass is only rough, and the interpolation's noise can make it far too light.", "Coordinates of k are in the reciprocal axes of the conventional cell.", "The remaining notes are on the crystal's structure and ground state.", "In our tests on oxides and fluorides of Cu or Ag that is beyond divalent, the gap in r²SCAN was typically 45 to 65% narrower than HSE06's, which may itself be too wide."], "caution": "Some of these results are doubtful; see the notes after them.", "structure": {"cell": {"a": 5.91, "b": 12.994, "c": 5.91}, "sites": [["Li", "2a", 0, 0, 0], ["Ag", "2c", 0.5, 0, 0.5], ["Ac", "4i", 0, 0.3524, 0], ["Ac", "4j", 0, 0.148, 0.5], ["O", "8m", 0.25, 0.25, 0.2494], ["O", "8o", 0.2564, 0, 0.2566]], "relaxed_in": "r²SCAN", "starting_structure": "a guess, made by putting other elements into another crystal's structure, and relaxing or resizing it with learned potentials"}, "values": {"electron_mass_mₑ": 1.2, "electron_masses_by_direction_mₑ": {"along a": 0.78, "along c": 0.78, "along b": "over 50"}, "electron_density_of_states_mass_mₑ": 2.8, "effective_density_of_conduction_states_at_300_K_per_cm3": 1.2e+20, "conduction_bottom_at": "zone-boundary point k = (0.5, 0.5, 0.5)", "distance_to_the_next_conduction_band_eV": 4.13, "hole_mass_mₑ": 2.1, "hole_masses_by_direction_mₑ": {"along a": 1.7, "along c": 1.8, "along b": 3.1}, "hole_density_of_states_mass_mₑ": 4.8, "effective_density_of_valence_states_at_300_K_per_cm3": 2.6e+20, "valence_top_at": "near k = (0, 0, 0.43)", "distance_to_the_next_valence_band_eV": 0.0}, "ground_state": {"method": "r²SCAN", "program": "dft", "energy_above_hull_meV_per_atom": 0, "magnetic_order": "none"}, "notes_on_the_results": {"notes": ["Electrons, whose edge lies at the zone-boundary point k = (0.5, 0.5, 0.5): 0.78 mₑ along a, 0.78 along c and 290 along b, with a harmonic mean of 1.17. Their density-of-states mass, with all bands and valleys, is 2.85 mₑ. At the edge's own wavevector, the next band lies 4.43 eV higher. Among the states within 0.1 eV of the edge, that vertical distance falls to about 4.13 eV.", "The gap of these bands, 0.79 eV, is well under HSE06's with spin–orbit coupling, 1.75, so their edges may be other states than the real ones, or have other shapes."]}, "run_times": {"this_property": ["r²SCAN single point with band energies, 5 runs (14 atoms, 120 k-points): from 10 s (bands at 60 k-points) to 24 s (bands at 320 k-points) on 16 vCPUs (AMD EPYC), summing to 1.7 min.", "r²SCAN single point with band energies (14 atoms, 120 k-points, bands at 2 k-points): 31 s on 4 vCPUs (Intel Xeon).", "BoltzTraP2, band interpolation and Boltzmann transport (14 atoms, 5 bands, 574 irreducible k-points): 6 s on 4 vCPUs (Intel Xeon).", "Together these used 29 vCPU-minutes."]}}